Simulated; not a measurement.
{"formula": "AgSiF6", "space_group": "P-1", "property": "effective masses", "method": {"name": "r²SCAN without spin–orbit coupling or phonons, as the bare bands' conductivity masses, averaged over each edge's carriers at 300 K", "program": "The DFT code and BoltzTraP2 26.3.1", "known_error": "We have no test on magnets or on bands as narrow as its electrons' and holes', whose masses depend strongly on the functional, and whose real carriers often hop as small polarons."}, "notes": ["A carrier's mass is the harmonic mean over directions.", "The distance to the next band is the least at one k-point, among the states within 0.1 eV of the edge.", "A density-of-states mass is that of one band with both spins which would hold as many carriers.", "The moments are held in their order, which a real crystal may have lost at 300 K. Another order, even of nearly the same energy, can halve or double a heavy mass.", "Values are capped at 50 mₑ. A heavier mass is only rough, and the interpolation's noise can make it far too light.", "Coordinates of k are in the reciprocal axes of the conventional cell.", "The remaining notes are on the crystal's structure and ground state.", "r²SCAN can choose the wrong magnetic order, or give one to a crystal that really has none."], "caution": "Some of these results are doubtful; see the notes after them.", "values": {"electron_mass_mₑ": 18, "electron_masses_by_direction_mₑ": {"at 5° from c": 8.2, "at 15° from the normal to the bc plane": 25, "at 17° from the normal to the ac plane": "over 50"}, "electron_density_of_states_mass_mₑ": 15, "effective_density_of_conduction_states_at_300_K_per_cm3": 1.5e+21, "conduction_bottom_at": "near k = (0.16, 0.21, −0.48)", "distance_to_the_next_conduction_band_of_its_spin_eV": "over 5", "distance_to_the_conduction_bottom_of_the_other_spin_eV": 4.85, "hole_mass_mₑ": 6.0, "hole_masses_by_direction_mₑ": {"at 13° from the normal to the ac plane": 3.4, "at 20° from a": 8.0, "at 24° from c": 12}, "hole_density_of_states_mass_mₑ": 3.5, "effective_density_of_valence_states_at_300_K_per_cm3": 1.7e+20, "valence_top_at": "zone-boundary point k = (0, 0.5, 0)", "distance_to_the_next_valence_band_of_its_spin_eV": 0.78, "distance_to_the_valence_top_of_the_other_spin_eV": 0.32}, "structure": {"cell": {"a": 4.832, "b": 4.94, "c": 5.177, "alpha": 114.98, "beta": 90.67, "gamma": 117.09}, "sites": [["Ag", "1a", 0, 0, 0], ["Si", "1f", 0.5, 0, 0.5], ["F", "2i", 0.1666, 0.6238, 0.3022], ["F", "2i", 0.2906, 0.1523, 0.7279], ["F", "2i", 0.4299, 0.1549, 0.2808]], "relaxed_in": "r²SCAN", "starting_structure": "a guess, made by putting other elements into another crystal's structure, and relaxing or resizing it with learned potentials"}, "ground_state": {"method": "r²SCAN", "program": "dft", "energy_above_hull_meV_per_atom": 4, "magnetic_order": "ferromagnetic", "kind_of_order_is_decided_in_this_method": false}, "notes_on_the_results": {"notes": ["Electrons, whose edge lies at a point near k = (0.16, 0.21, −0.48): 8.22 mₑ at 5° from c, 25.1 at 15° from the normal to the bc plane and 240 at 17° from the normal to the ac plane, with a harmonic mean of 18.1. Their density-of-states mass, that of one band with both spins which would hold as many carriers as all their valleys do, is 15.4 mₑ. At the edge's own wavevector, the next band of its spin lies 6.80 eV higher. Among the states within 0.1 eV of the edge, that vertical distance falls to about 5.16 eV. The other spin's edge lies about 4.85 eV higher.", "The gap of these bands, 1.00 eV, is well under HSE06's, 2.86, so their edges may be other states than the real ones, or have other shapes.", "The remaining notes are on the crystal's structure and ground state.", "The magnetic order is undecided, since the lowest states are too close to rank with confidence.", "The gap depends on the order: in r²SCAN and on the same k-points, another state, with opposed spins and no net moment, has a gap that is 0.10 eV wider.", "Without a U, the gap in r²SCAN of a compound with moments on an open d shell can be several times too narrow."]}, "run_times": {"this_property": ["r²SCAN single point with band energies, 5 runs (8 atoms, 448 k-points, spin-polarised): from 10 s (bands at 1 k-point) to 22 s (bands at 290 k-points) on 16 vCPUs (AMD EPYC), summing to 86 s.", "BoltzTraP2, band interpolation and Boltzmann transport (8 atoms, 4 bands, 560 irreducible k-points): 6 s on 4 vCPUs (AMD EPYC).", "Together these used 23 vCPU-minutes."]}}